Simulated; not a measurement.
{"series": "Ordered monolayers: R–PO(OH)₂ → RPO₃H* + H*; bare monoclinic HfO₂(001); 1.90 molecules per nm²", "what_changes": "the tail", "about": "These values are gathered from the members' own records, and the series may have further members that aren't given here. A pair of members is compared in the methods that have both. The methods disagree on it if two put it in opposite orders, each by more than any stated margin, and it's otherwise too close to tell if one is within that margin. Signs are counted likewise. A percentage is null where the mean size is within the margin. Agreement between methods doesn't show that they're right.", "quantities": [{"quantity": "the energy of the equation, per molecule, in eV", "methods_and_checks": ["Plane-wave PAW DFT in VASP 6.6.1, at 0 K with no vibrations. rev-vdW-DF2 relaxed the structures, and r²SCAN+rVV10, optB88-vdW and BEEF-vdW are single points on those. These calculations missed our marks against measured monolayers, as their changes of work function are off by 69 to 87%, mostly too negative, and their energies are unchecked. A second, harder search of 55 random layers found a packing over 0.1 eV lower for 3 of them, by up to 0.3 eV (16%). It moved their changes of work function, which depend strongly on the packing, by about 0.14 eV (12%) on average, and by up to 1.6 eV."], "members": [{"member": "R = 1H,1H,2H,2H-perfluorohexyl", "note": "Protons moved as it relaxed. In each cell the molecules have given 2 to the face, where by the equation they give 1. The values are of the relaxed structure. One of the face's O has moved by 3.0 Å under the layer, and the values include that change of the face.", "rev-vdW-DF2": -4.58, "r²SCAN+rVV10": -5.2, "optB88-vdW": -5.01, "BEEF-vdW": -3.8}, {"member": "R = pentafluorophenyl", "note": "Protons moved as it relaxed. In each cell the molecules have given 2 to the face, where by the equation they give 1. The values are of the relaxed structure. One of the face's O has moved by 1.8 Å under the layer, and the values include that change of the face.", "rev-vdW-DF2": -4.5, "r²SCAN+rVV10": -5.06, "optB88-vdW": -4.79, "BEEF-vdW": -3.69}, {"member": "R = 1H,1H,2H,2H-perfluorodecyl", "note": "Protons moved as it relaxed. In each cell the molecules have given 2 to the face, where by the equation they give 1. The values are of the relaxed structure. One of the face's O has moved by 1.8 Å under the layer, and the values include that change of the face.", "rev-vdW-DF2": -4.81, "r²SCAN+rVV10": -5.45, "optB88-vdW": -5.37, "BEEF-vdW": -4.12}], "agreement": {"margin": 0.1, "all methods": {"on_each_member's_sign": {"agree": 3, "disagree": 0}, "on_each_pair's_order": {"agree": 2, "disagree": 0, "too_close_to_tell": 1}}, "r²SCAN+rVV10 against rev-vdW-DF2": {"on_each_member's_sign": {"agree": 3, "disagree": 0}, "on_each_pair's_order": {"agree": 2, "disagree": 0, "too_close_to_tell": 1}, "mean_difference": -0.607, "mean_absolute_difference_as_percent_of_the_mean_size": 13.1, "mean_absolute_difference_in_changes_between_members_as_percent_of_their_mean_size": 25.8}, "optB88-vdW against rev-vdW-DF2": {"on_each_member's_sign": {"agree": 3, "disagree": 0}, "on_each_pair's_order": {"agree": 2, "disagree": 0, "too_close_to_tell": 1}, "mean_difference": -0.427, "mean_absolute_difference_as_percent_of_the_mean_size": 9.2, "mean_absolute_difference_in_changes_between_members_as_percent_of_their_mean_size": 87.1}, "BEEF-vdW against rev-vdW-DF2": {"on_each_member's_sign": {"agree": 3, "disagree": 0}, "on_each_pair's_order": {"agree": 2, "disagree": 0, "too_close_to_tell": 1}, "mean_difference": 0.76, "mean_absolute_difference_as_percent_of_the_mean_size": 16.4, "mean_absolute_difference_in_changes_between_members_as_percent_of_their_mean_size": 38.7}}}, {"quantity": "the change of work function, in eV", "methods_and_checks": ["Plane-wave PAW DFT in VASP 6.6.1, at 0 K with no vibrations. rev-vdW-DF2 relaxed the structures, and r²SCAN+rVV10, optB88-vdW and BEEF-vdW are single points on those. These calculations missed our marks against measured monolayers, as their changes of work function are off by 69 to 87%, mostly too negative, and their energies are unchecked. A second, harder search of 55 random layers found a packing over 0.1 eV lower for 3 of them, by up to 0.3 eV (16%). It moved their changes of work function, which depend strongly on the packing, by about 0.14 eV (12%) on average, and by up to 1.6 eV."], "members": [{"member": "R = 1H,1H,2H,2H-perfluorohexyl", "note": "Protons moved as it relaxed. In each cell the molecules have given 2 to the face, where by the equation they give 1. The values are of the relaxed structure. One of the face's O has moved by 3.0 Å under the layer, and the values include that change of the face.", "rev-vdW-DF2": -1.36, "r²SCAN+rVV10": -1.36, "optB88-vdW": -1.36, "BEEF-vdW": -1.31}, {"member": "R = pentafluorophenyl", "note": "Protons moved as it relaxed. In each cell the molecules have given 2 to the face, where by the equation they give 1. The values are of the relaxed structure. One of the face's O has moved by 1.8 Å under the layer, and the values include that change of the face.", "rev-vdW-DF2": -1.22, "r²SCAN+rVV10": -1.24, "optB88-vdW": -1.21, "BEEF-vdW": -1.14}, {"member": "R = 1H,1H,2H,2H-perfluorodecyl", "note": "Protons moved as it relaxed. In each cell the molecules have given 2 to the face, where by the equation they give 1. The values are of the relaxed structure. One of the face's O has moved by 1.8 Å under the layer, and the values include that change of the face.", "rev-vdW-DF2": -0.82, "r²SCAN+rVV10": -0.82, "optB88-vdW": -0.81, "BEEF-vdW": -0.76}], "agreement": {"margin": 0.3, "all methods": {"on_each_member's_sign": {"agree": 3, "disagree": 0}, "on_each_pair's_order": {"agree": 2, "disagree": 0, "too_close_to_tell": 1}}, "r²SCAN+rVV10 against rev-vdW-DF2": {"on_each_member's_sign": {"agree": 3, "disagree": 0}, "on_each_pair's_order": {"agree": 2, "disagree": 0, "too_close_to_tell": 1}, "mean_difference": -0.00667, "mean_absolute_difference_as_percent_of_the_mean_size": 0.6, "mean_absolute_difference_in_changes_between_members_as_percent_of_their_mean_size": 3.7}, "optB88-vdW against rev-vdW-DF2": {"on_each_member's_sign": {"agree": 3, "disagree": 0}, "on_each_pair's_order": {"agree": 2, "disagree": 0, "too_close_to_tell": 1}, "mean_difference": 0.00667, "mean_absolute_difference_as_percent_of_the_mean_size": 0.6, "mean_absolute_difference_in_changes_between_members_as_percent_of_their_mean_size": 1.9}, "BEEF-vdW against rev-vdW-DF2": {"on_each_member's_sign": {"agree": 3, "disagree": 0}, "on_each_pair's_order": {"agree": 2, "disagree": 0, "too_close_to_tell": 1}, "mean_difference": 0.0633, "mean_absolute_difference_as_percent_of_the_mean_size": 5.6, "mean_absolute_difference_in_changes_between_members_as_percent_of_their_mean_size": 5.6}}}]}